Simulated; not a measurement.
{"series": "Local modes of an atom on a site of O in monoclinic ZrO₂", "what_changes": "the atom, with its charge", "about": "These values are gathered from the members' own records, and the series may have further members that aren't given here. A pair of members is compared in the methods that have both. The methods disagree on it if two put it in opposite orders, each by more than any stated margin, and it's otherwise too close to tell if one is within that margin. Signs are counted likewise. A percentage is null where the mean size is within the margin. Agreement between methods doesn't show that they're right.", "quantities": [{"quantity": "the harmonic wavenumber of the highest local vibrational mode of the defect's light atoms and their neighbours, in cm⁻¹", "methods_and_checks": ["Plane-wave PAW DFT in VASP, by finite displacements, in cells of 64 to 224 sites. Each method relaxes the defect itself, on one fixed lattice. A mode counts as local only outside the host's phonon bands, so a defect with none may still vibrate faster than one whose mode lies in a gap between them. Another method's value is for the mode that is highest in r²SCAN, though it may not be that method's own highest. It's r²SCAN's value times their ratio, which may be from a smaller cell or fewer k-points. A small v is a vacancy. For modes of heavier atoms, r²SCAN passed a check against 45 measured lines in semiconductors, with none in an oxide. It found no mode for one. Its harmonic values of the rest were 2.0% off on average and 9% at worst, and its changes between defects in one host were 8% off, with the right sign in 269 of the 270 that were over 3%. HSE06 was about 2% off, and PBEsol and RPBE 3 to 4% too low."], "members": [{"member": "C_O(+3)", "note": "In r²SCAN it lies 28% above the host's phonon bands. The light atom with the largest share is C (60%), which is nearest to O at 1.38 Å and O at 1.40 Å.", "r²SCAN": 1031.0, "HSE06": 1082.0, "PBEsol": 1030.0, "RPBE": 1011.0}, {"member": "C_O(-2)", "note": "In r²SCAN it lies 3% above the host's phonon bands, but so near them that the longest longitudinal optical waves, which the cell lacks, may reach it. The light atom with the largest share is C (72%), which is nearest to Zr at 2.11 Å and Zr at 2.12 Å.", "r²SCAN": 828.0, "HSE06": 829.0, "PBEsol": 801.0, "RPBE": 820.0}, {"member": "N_O(+2)", "note": "In r²SCAN it lies 24% above the host's phonon bands. The light atom with the largest share is N (55%), which is nearest to O at 1.39 Å and Zr at 2.16 Å.", "r²SCAN": 997.0, "HSE06": 1067.0, "PBEsol": 1013.0, "RPBE": 980.0}, {"member": "N_O(+4)", "note": "In r²SCAN it lies 39% above the host's phonon bands. The light atom with the largest share is N (61%), which is nearest to O at 1.35 Å and O at 1.37 Å.", "r²SCAN": 1118.0, "HSE06": 1190.0, "PBEsol": 1100.0, "RPBE": 1086.0}, {"member": "N_O(-1)", "note": "In r²SCAN no such mode was found."}, {"member": "F_O(+1)", "note": "In r²SCAN no such mode was found."}, {"member": "S_O(+2)", "note": "In r²SCAN no such mode was found."}, {"member": "S_O(0)", "note": "In r²SCAN no such mode was found."}, {"member": "Cl_O(+1)", "note": "In r²SCAN no such mode was found."}, {"member": "Cl_O(-1)", "note": "In r²SCAN no such mode was found."}, {"member": "Cl_O(0)", "note": "In r²SCAN no such mode was found."}], "agreement": {"margin": 10.0, "all methods": {"on_each_member's_sign": {"agree": 4, "disagree": 0}, "on_each_pair's_order": {"agree": 6, "disagree": 0}}, "HSE06 against r²SCAN": {"on_each_member's_sign": {"agree": 4, "disagree": 0}, "on_each_pair's_order": {"agree": 6, "disagree": 0}, "mean_difference": 48.5, "mean_absolute_difference_as_percent_of_the_mean_size": 4.9, "mean_absolute_difference_in_changes_between_members_as_percent_of_their_mean_size": 25.7}, "PBEsol against r²SCAN": {"on_each_member's_sign": {"agree": 4, "disagree": 0}, "on_each_pair's_order": {"agree": 6, "disagree": 0}, "mean_difference": -7.5, "mean_absolute_difference_as_percent_of_the_mean_size": 1.6, "mean_absolute_difference_in_changes_between_members_as_percent_of_their_mean_size": 16.2}, "RPBE against r²SCAN": {"on_each_member's_sign": {"agree": 4, "disagree": 0}, "on_each_pair's_order": {"agree": 6, "disagree": 0}, "mean_difference": -19.2, "mean_absolute_difference_as_percent_of_the_mean_size": 1.9, "mean_absolute_difference_in_changes_between_members_as_percent_of_their_mean_size": 8.3}}}]}